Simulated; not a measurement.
{"property": "segregation of a dopant, solute or vacancy to a planar fault", "host": "AlN", "host_structure": "wurtzite", "fault": "inversion domain boundary of the type IDB* on (1 0 -1 0)", "guest": "C on a site of N, at a charge of −1", "series": ["Guests on sites of N at the inversion domain boundary of the type IDB* on (1 0 -1 0) in wurtzite AlN"], "definition": "A segregation energy is that of the cell with the guest at a site, less that with it at the reference, 9.0 Å from the fault's middle. A negative one means that the fault binds the guest. The two elements change places across the boundary, and one side is shifted by c/2, so that as built no like atoms bond. The cell has a uniform background of opposite charge, and no free carriers. The record is for this charge alone, which needn't be the stable one.", "method": "r²SCAN, with plane waves and PAW, in a fixed periodic cell of 336 sites, in which the faults lie 19 Å apart and the guest 9.3 Å from its images. The learned potential PET-MAD, which knows no charge, relaxed 24 starts, with the guest or its neighbours pushed off each site. r²SCAN relaxed every atom, from each ideal site, shaken and without symmetry. The plane waves faded out smoothly about a cutoff of 510 eV, with Gaussian smearing of 0.01 eV, and energies are taken to zero width. The k-mesh was 2×2×1, shifted off Γ. The DFT code's search for lower electronic states ran on each final structure, and included magnetic ones. HSE06 and PBEsol repeated the main sites as single points on r²SCAN's structures, at 480 and 480 eV. The structures were scaled by 1.002 for PBEsol, which brings the pure host to that functional's own volume. There is no spin–orbit coupling, and no vibration or temperature. Neighbours are listed out to 2.30 Å, or to 1.22 times the nearest one's distance if that is more.", "known_errors": "No segregation energy has been checked against a measurement. Wider or longer cells moved ten guests' energies by 0.003 eV (3%) on average, and at most by 0.019. A search with about three times the starts, and harder shakes, changed one of 32 cases drawn at random by over 0.01 eV: an interstitial H, by 0.08. None of those guests had a lone pair.", "segregation_energy_on_the_site_nearest_the_fault's_middle_eV": {"r2SCAN": 0.068, "HSE06": 0.074, "PBEsol": 0.061}, "agreement": "The methods agree on the sign. They span 0.013, or 19% of their mean size.", "lowest_site_near_the_fault": {"height_ang": -1.81, "segregation_energy_eV": {"r2SCAN": -0.036, "HSE06": -0.032, "PBEsol": -0.028}}, "sites": [{"height_ang": -0.94, "segregation_energy_eV": {"r2SCAN": 0.068, "HSE06": 0.074, "PBEsol": 0.061}, "r2SCAN": {"without_the_guest": {"neighbours_ang": "2 Al at 1.871, 1 Al at 1.883, 1 Al at 1.921", "bader_charge_e": -2.5}, "neighbours_ang": "2 Al at 1.875, 1 Al at 1.885, 1 Al at 1.943", "move_off_the_site_ang": 0.09, "bader_charge_e": -3.1, "gap_on_a_mesh_that_misses_the_band_edges_eV": 3.69}}, {"height_ang": -1.81, "segregation_energy_eV": {"r2SCAN": -0.036, "HSE06": -0.032, "PBEsol": -0.028}, "r2SCAN": {"without_the_guest": {"neighbours_ang": "2 Al at 1.874, 2 Al at 1.892", "bader_charge_e": -2.51}, "neighbours_ang": "2 Al at 1.874, 1 Al at 1.888, 1 Al at 1.899", "move_off_the_site_ang": 0.02, "bader_charge_e": -3.11, "gap_on_a_mesh_that_misses_the_band_edges_eV": 3.84}}, {"height_ang": -3.6, "segregation_energy_eV": {"r2SCAN": 0.037}, "r2SCAN": {"without_the_guest": {"neighbours_ang": "2 Al at 1.887, 2 Al at 1.897", "bader_charge_e": -2.5}, "neighbours_ang": "2 Al at 1.884, 1 Al at 1.891, 1 Al at 1.905", "move_off_the_site_ang": 0.02, "bader_charge_e": -3.09, "gap_on_a_mesh_that_misses_the_band_edges_eV": 3.87}}, {"height_ang": -4.5, "segregation_energy_eV": {"r2SCAN": -0.011}, "r2SCAN": {"without_the_guest": {"neighbours_ang": "3 Al at 1.888, 1 Al at 1.901", "bader_charge_e": -2.5}, "neighbours_ang": "3 Al at 1.885, 1 Al at 1.909", "move_off_the_site_ang": 0.02, "bader_charge_e": -3.09, "gap_on_a_mesh_that_misses_the_band_edges_eV": 3.89}}, {"height_ang": -7.19, "segregation_energy_eV": {"r2SCAN": -0.002}, "r2SCAN": {"without_the_guest": {"neighbours_ang": "3 Al at 1.888, 1 Al at 1.900", "bader_charge_e": -2.5}, "neighbours_ang": "3 Al at 1.885, 1 Al at 1.908", "move_off_the_site_ang": 0.01, "bader_charge_e": -3.09, "gap_on_a_mesh_that_misses_the_band_edges_eV": 3.91}}, {"height_ang": 8.98, "role": "the reference", "stands_at_eV": 0.0, "r2SCAN": {"without_the_guest": {"neighbours_ang": "3 Al at 1.888, 1 Al at 1.900", "bader_charge_e": -2.5}, "neighbours_ang": "3 Al at 1.885, 1 Al at 1.908", "move_off_the_site_ang": 0.01, "bader_charge_e": -3.09, "gap_on_a_mesh_that_misses_the_band_edges_eV": 3.91}}], "clean_fault_r2SCAN": {"energy_mJ_per_m2": 245, "expansion_along_the_normal_ang": 0.029, "volume_for_each_site_ang3": 10.42}, "perfect_crystal_r2SCAN": {"space_group": "P6_3mc (186)", "unstrained_cell_to_which_the_indices_refer": {"a_ang": 3.107, "b_ang": 3.107, "c_ang": 4.979, "alpha": 90.0, "beta": 90.0, "gamma": 120.0}, "bulk_modulus_at_fixed_shape_and_sites_GPa": 211, "unstrained_gap_eV": 4.91}, "structures_r2SCAN": {"about": "The atoms are those nearest the guest, in Å from it, with z along the fault's normal.", "cell_ang": [[9.321, 0.0, 0.0], [0.0, 9.958, 0.0], [0.0, 0.0, 37.73]], "at_a_height_of_-0.94_ang": ["C 0.000 0.000 0.000", "Al -1.570 -0.507 -0.891", "Al 1.570 -0.507 -0.892", "Al 0.000 0.182 1.877", "Al 0.000 1.943 -0.026", "Al 0.000 -2.840 -0.016", "N 0.000 2.137 1.884", "N -1.594 -2.413 -0.925", "N 1.594 -2.413 -0.925", "N 3.133 0.091 -0.026", "N -3.133 0.091 -0.026", "N -1.575 0.096 -2.720", "N 1.575 0.096 -2.720", "N -1.555 2.621 -0.897", "N 1.555 2.621 -0.897", "N -1.570 -0.389 2.777", "N 1.570 -0.389 2.777", "N 0.000 -2.864 1.883"], "at_the_reference": ["C 0.000 0.000 0.000", "Al 1.555 0.572 0.899", "Al -1.555 0.572 0.899", "Al 0.000 0.572 -1.797", "Al 0.000 -1.908 0.002", "Al 0.000 2.986 0.001", "N -1.582 2.493 0.919", "N 1.582 2.493 0.919", "N 0.000 2.494 -1.833", "N 1.565 -2.553 0.907", "N -1.565 -2.553 0.907", "N 0.000 -2.552 -1.811", "N 3.132 -0.024 0.010", "N -3.132 -0.024 0.010", "N -1.565 -0.021 -2.729", "N 1.566 -0.021 -2.729", "N 1.575 -0.022 2.725", "N -1.575 -0.022 2.725"]}, "run_times": ["r²SCAN relaxation of the perfect crystal, in the DFT code (4 atoms): 10 s on 8 vCPUs (AMD EPYC).", "a search of a boundary's structures on the learned potential PET-MAD (56 atoms): 50 s on 16 vCPUs (AMD EPYC).", "r²SCAN relaxation of a fault, with single points of it and of the perfect crystal, in the DFT code (56 atoms): 285 s on 16 vCPUs (AMD EPYC).", "a search of a guest's sites and forms on the learned potential PET-MAD (336 atoms): 162 s on 16 vCPUs (Intel Xeon).", "r²SCAN runs of the wide cell without a guest, in the DFT code, 2 runs (336 atoms): 36 to 100 s each on 16 vCPUs (AMD EPYC, Intel Xeon).", "r²SCAN relaxation and single point of a guest at one site, in the DFT code, 6 runs (336 atoms): 424 to 721 s each on 16 vCPUs (AMD EPYC, AMD EPYC 9R45, Intel Xeon, Intel Xeon 6975P-C).", "HSE06 single points on r²SCAN's structures, in the DFT code (336 atoms): 97 s on one H100.", "PBEsol search for the perfect crystal's volume, in the DFT code (4 atoms): 4 s on 8 vCPUs (AMD EPYC).", "PBEsol single points on r²SCAN's structures, in the DFT code, 3 runs (336 atoms): 155 to 318 s each on 16 vCPUs (AMD EPYC 9755, Intel Xeon)."]}